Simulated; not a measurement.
{"property": "how strain changes a point defect's energies", "host": "orthorhombic Si2N2O", "formula": "Si2N2O", "defect": "P on a site of Si paired with an interstitial H", "symbol": "P_Si–H_i", "method": "Plane-wave PAW DFT, in a supercell of 160 sites with one k-point away from Γ, Gaussian smearing of 0.01 eV and no symmetry, at 0 K and without vibrations, dispersion or spin–orbit coupling. Each charge starts from its own lowest site, structure and spin, which a search of many sites, rebonded shapes and random moves had found in r²SCAN and HSE06, without strain and with an older build. HSE06 relaxed the atoms to 0.005 eV/Å without strain, and to 0.01 at each strain of the series. DD-r²SCAN and r²SCAN each moved the atoms again, without strain. Each method has its own lattice and elastic constants, and its cutoff's middle is 510 eV in HSE06, 570 eV in DD-r²SCAN and 570 eV in r²SCAN. DD-r²SCAN is a dielectric-dependent global hybrid on r²SCAN, whose 31.1% of exact exchange is the inverse of r²SCAN's optical permittivity. Each relaxed cell was searched for lower electronic states. A strained one starts from the unstrained structure and magnetic order, so another form may come lower under strain. Dipoles come from the stress less the perfect supercell's, averaged over the defect's own symmetry. Charged formation energies have Kumagai and Oba's correction, with r²SCAN's static permittivity and its slope in the strain. Their dipoles take the band edge's own slope, in place of the program's estimated offset.", "known_error": "Against measurements, and as a share of their mean size, HSE06 missed the volumes of 12 dopants in Si, Ge, GaAs and diamond by 20% on average, the pressure shifts of 16 levels in Si, Ge, GaAs and InP by 19%, and the traceless dipoles of 6 defects in Si and diamond by 26%, with every clear sign right. Most of those levels' shifts are largely the band's own. No other host was checked, and so no oxide or nitride.", "definitions": "Strain and stress are positive in tension. The conventional cell's a lies along x and its b in the plane of x and y, and tensors are listed as xx, yy, zz, yz, xz and xy. The elastic dipole is minus the formation energy's slope in the strain, with the atoms' chemical potentials fixed. The relaxation volume is that energy's slope in the pressure, where 1 Å³ is 6.24 meV/GPa. It's the crystal's change of volume at a fixed number of sites. An atom's listed neighbours are only its nearest, and may leave out bonds that are over about a tenth longer. A charged defect's values depend on where its electrons go, and have the Fermi level tied to the valence band's top unless they name the conduction band. Where a strain splits either edge, dipoles and slopes take its mean, while the series takes the highest valence state and the lowest conduction one. Under biaxial strain the crystal is a film on the named plane with a free face, and under uniaxial stress a bar along the named direction with free sides, both by linear elasticity. The values hold only for the printed form and its copies under the host's symmetry. Any form on an unlike site or along an unlike bond wasn't strained, though it can lie close in energy and have slopes of the other sign.", "notes": ["By the search it can also take the charge -4 and +2, at which it wasn't strained."], "host_crystal": {"space_group": "Cmc2_1", "a_b_c_Å": {"HSE06": [8.887, 5.506, 4.857], "DD-r²SCAN": [8.832, 5.474, 4.829], "r²SCAN": [8.885, 5.501, 4.856]}, "volume_per_atom_Å3": {"HSE06": 11.88, "DD-r²SCAN": 11.67, "r²SCAN": 11.87}, "bulk_modulus_GPa": {"HSE06": 143, "DD-r²SCAN": 147, "r²SCAN": 134}, "elastic_constants_in_HSE06_GPa": {"C11": 337, "C12": 91, "C13": 59, "C22": 260, "C23": 39, "C33": 337, "C44": 143, "C55": 64, "C66": 80}, "band_gap_eV": {"HSE06": 6.59, "DD-r²SCAN": 8.2, "r²SCAN": 5.63}, "gap_under_pressure_meV_per_GPa": {"HSE06": 57.8, "DD-r²SCAN": 63.2, "r²SCAN": 66.4}, "dipole_to_add_per_unit_charge_for_the_conduction_band_in_HSE06_eV": [11.1, 5.8, 9.1, 0.0, 0.0, 0.0]}, "states": [{"charge": 0, "net_spin_μB": 0, "structure_in_HSE06": {"point_group_within_0.1_Å": "1", "in_words": "One H lies between the sites, with 1 P at 1.42 Å. One P has 1 H at 1.42 Å, 1 O at 1.60 Å, 2 N at 1.69 to 1.71 Å and 1 N at 1.88 Å, and lies 0.32 Å from a site of Si, which in the perfect crystal has 4 neighbours at a mean 1.70 Å. One O has 1 P at 1.60 Å and 1 Si at 1.65 Å, and lies 0.45 Å from a site of O, which in the perfect crystal has 2 neighbours at a mean 1.62 Å.", "nearest_atoms_Å": ["O -0.78 0.59 -0.59", "H 0.10 -0.89 0.57", "P 0.68 0.28 0.01", "Si -2.36 0.60 -0.14", "N 1.76 -0.68 -0.86", "N 1.25 0.71 1.55", "N 1.23 1.89 -0.79"]}, "Bader_charges_and_volumes_in_HSE06": "H -0.61 e and 8.1 Å³; P +3.49 e and 3.6 Å³; O -1.64 e and 14.5 Å³; the perfect host's N -2.39 e and 17.4 Å³; the perfect host's O -1.69 e and 17.7 Å³; the perfect host's Si +3.24 e and 3.0 Å³", "elastic_dipole_eV": {"HSE06": [1.4, -3.8, -2.8, 1.1, 1.7, -3.0], "DD-r²SCAN": [1.4, -3.9, -3.0, 1.1, 1.8, -3.1], "r²SCAN": [1.8, -3.2, -2.6, 0.9, 1.8, -3.0]}, "relaxation_volume_Å3": {"HSE06": -2.4, "DD-r²SCAN": -2.5, "r²SCAN": -2.0}, "slopes_of_the_formation_energy": {"meV_per_%_of_biaxial_strain": {"(0 0 1)": {"HSE06": 16, "DD-r²SCAN": 17, "r²SCAN": 7}}, "meV_per_%_of_strain_under_uniaxial_stress": {"[1 0 0]": {"HSE06": -30, "DD-r²SCAN": -30, "r²SCAN": -31}}}}, {"charge": -2, "net_spin_μB": 0, "structure_in_HSE06": {"point_group_within_0.1_Å": "1", "in_words": "One P lies between the sites, with 2 N at 1.78 to 1.81 Å and 1 Si at 2.28 Å. One H lies between the sites, with 1 N at 1.06 Å. A site of Si, which in the perfect crystal has 4 neighbours at a mean 1.70 Å, is empty, with 1 O at 1.64 Å and 3 N at 1.78 to 1.93 Å from its middle. The host's other largest moves are O by 0.50 Å.", "nearest_atoms_Å": ["P 1.45 0.22 -0.76", "H -0.93 -0.19 0.89", "N -0.30 0.07 1.72", "O -2.05 -0.44 -0.29", "N 0.64 -1.35 -0.94", "N 0.14 1.46 -0.92", "Si 0.94 -1.05 -2.59", "O 2.48 -1.05 -3.22"]}, "Bader_charges_and_volumes_in_HSE06": "P +0.69 e and 19.1 Å³; H +0.55 e and 1.8 Å³", "elastic_dipole_eV": {"HSE06": [17.2, 11.4, 18.7, 1.7, -3.2, -1.6], "DD-r²SCAN": [18.6, 12.7, 19.4, 1.9, -3.2, -1.7], "r²SCAN": [17.9, 13.4, 19.5, 1.6, -3.2, -1.5]}, "relaxation_volume_Å3": {"HSE06": 17.1, "DD-r²SCAN": 17.9, "r²SCAN": 19.8}, "relaxation_volume_with_the_Fermi_level_at_the_conduction_band_Å3": {"HSE06": -1.4, "DD-r²SCAN": -2.4, "r²SCAN": -1.5}, "slopes_of_the_formation_energy": {"meV_per_%_of_biaxial_strain": {"(0 0 1)": {"HSE06": -232, "DD-r²SCAN": -261, "r²SCAN": -266}}, "meV_per_%_of_strain_under_uniaxial_stress": {"[1 0 0]": {"HSE06": -109, "DD-r²SCAN": -119, "r²SCAN": -114}}}}], "levels": [{"transition": "(0/-2)", "above_the_valence_band_eV": {"HSE06": 5.21, "DD-r²SCAN": 6.28, "r²SCAN": 4.52}, "growth_of_its_distance_from_the_valence_band_meV_per_GPa": {"HSE06": 61, "DD-r²SCAN": 64, "r²SCAN": 68}, "growth_of_its_distance_from_the_conduction_band_meV_per_GPa": {"HSE06": -3, "DD-r²SCAN": 0, "r²SCAN": -2}}], "agreement_of_the_methods": "Each of the defect's volumes and slopes has 3 methods. Of the 8 that aren't close to zero, they agree on every sign, and their range is a median 13% of the largest size. They agree on the order of the charges' volumes.", "series_in_HSE06": {"hydrostatic_pressure": {"volume_change_%": [-1.5, 0.0, 1.5], "pressure_GPa": [2.08, 0.0, -2.21], "band_gap_eV": [6.716, 6.587, 6.467], "charge_0": {"change_in_formation_energy_meV": [-31, 0, 33], "mean_distance_from_H_to_its_1_nearest_P_Å": [1.417, 1.416, 1.415], "mean_distance_from_P_to_its_1_nearest_H_Å": [1.417, 1.416, 1.415]}, "charge_-2": {"change_in_formation_energy_meV": [239, 0, -218], "mean_distance_from_P_to_its_2_nearest_N_Å": [1.788, 1.791, 1.794], "mean_distance_from_H_to_its_1_nearest_N_Å": [1.067, 1.064, 1.062]}, "(0/-2)_above_the_valence_band_eV": [5.344, 5.209, 5.083]}, "biaxial_strain_on_(0 0 1)": {"strain_%": [-2.0, -1.0, 0.0, 1.0, 2.0], "stress_GPa": [-6.86, -3.59, 0.0, 3.87, 7.85], "volume_change_per_unit_strain": 1.71, "band_gap_eV": [6.892, 6.735, 6.587, 6.447, 6.306], "rise_of_the_valence_top_beyond_its_mean_slope_meV": [-27, -7, 0, -6, -22], "charge_0": {"change_in_formation_energy_meV": [-17, -12, 0, 18, 39], "mean_distance_from_H_to_its_1_nearest_P_Å": [1.417, 1.417, 1.416, 1.414, 1.413], "mean_distance_from_P_to_its_1_nearest_H_Å": [1.417, 1.417, 1.416, 1.414, 1.413]}, "charge_-2": {"change_in_formation_energy_meV": [540, 249, 0, -219, -432], "mean_distance_from_P_to_its_2_nearest_N_Å": [1.781, 1.785, 1.791, 1.797, 1.805], "mean_distance_from_H_to_its_1_nearest_N_Å": [1.078, 1.072, 1.064, 1.058, 1.052]}, "(0/-2)_above_the_valence_band_eV": [5.487, 5.339, 5.209, 5.09, 4.974]}, "uniaxial_stress_along_[1 0 0]": {"strain_%": [-1.0, 0.0, 1.0], "stress_GPa": [-2.97, 0.0, 3.0], "volume_change_per_unit_strain": 0.53, "band_gap_eV": [6.659, 6.587, 6.501], "charge_0": {"change_in_formation_energy_meV": [30, 0, -31], "mean_distance_from_H_to_its_1_nearest_P_Å": [1.418, 1.416, 1.414], "mean_distance_from_P_to_its_1_nearest_H_Å": [1.418, 1.416, 1.414]}, "charge_-2": {"change_in_formation_energy_meV": [99, 0, -114], "mean_distance_from_P_to_its_2_nearest_N_Å": [1.793, 1.791, 1.789], "mean_distance_from_H_to_its_1_nearest_N_Å": [1.071, 1.064, 1.059]}, "(0/-2)_above_the_valence_band_eV": [5.244, 5.209, 5.167]}}, "run_times": ["HSE06 relaxation and search for lower states of the perfect supercell, in the DFT code (160 atoms): 24 s on one H200.", "HSE06 relaxation and search for lower states, in the DFT code, 2 runs (161 atoms): 28 to 29 s each on one H100.", "HSE06 relaxations and searches for lower states under strain of the perfect supercell, in the DFT code, 3 runs (160 atoms): 44 to 80 s each on one H200.", "HSE06 relaxations and searches for lower states under strain, in the DFT code, 2 runs (161 atoms): 152 to 162 s each on one H100.", "DD-r²SCAN relaxation and search for lower states of the perfect supercell, in the DFT code (160 atoms): 47 s on one H200.", "DD-r²SCAN relaxation and search for lower states, in the DFT code, 2 runs (161 atoms): 36 to 61 s each on one H100.", "r²SCAN relaxation and search for lower states of the perfect supercell, in the DFT code (160 atoms): 101 s on 8 vCPUs (AMD EPYC).", "r²SCAN relaxation and search for lower states, in the DFT code, 2 runs (161 atoms): 147 to 157 s each on 8 vCPUs (AMD EPYC 9755)."]}